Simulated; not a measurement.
{"property": "local vibrational modes of a defect", "host": "monoclinic ZrO₂", "formula": "ZrO2", "defect": "Y on a site of Zr paired with an interstitial H", "symbol": "Y_Zr–H_i", "charge": "0", "space_group_of_the_host": "P2_1/c", "series": ["Local modes of an interstitial H paired with another defect, in monoclinic ZrO₂", "Local modes of Y_Zr–H_i in monoclinic ZrO₂, by charge", "Local modes of Y_Zr–H_i(0) across hosts"], "method": "Every value is calculated by DFT, and not measured, in the plane-wave PAW program VASP 6.6.1, and is in the meta-GGA r²SCAN unless it's under another method's name. The cell has 72 sites, on the lattice of r²SCAN in our DFT code, with one mean-value k-point, a cutoff of 500 eV and the PAW files H_GW, O_GW_new, Y_sv and Zr_sv_GW. Each run began with a rough one in PBEsol. The form and spin that it starts from were the lowest at this charge in HSE06, in a search of many sites, shapes and spins in our DFT code, on an earlier build, in which this charge is stable for some Fermi levels. That leaves out states whose carrier spreads into the host's bands. Such a search misses a lower form in about 4% of cases. r²SCAN relaxed that start, and moved the light atom (H#1) by ±0.02 Å along three axes. The other force constants began as the perfect supercell's in r²SCAN, with guessed springs for new bonds. Those that a local mode needs were then calculated, by further moves along it, until at least 95% of it lay along calculated moves. That analysis is by our own code. To compare methods, the screened hybrid HSE06 and the GGAs PBEsol and RPBE were each set to relax the defect in that cell, and to move it there along the highest of those modes, up to three (only the highest of a degenerate set), allowing for a small change in their shape. All keep that one lattice. Each method's own would change its values. A stretch's anharmonic levels solve Schrödinger's equation on r²SCAN's curve along that mode alone. That leaves out its coupling to bends, rotation and the neighbours' own motion, which matters most for H between two atoms or in a strong hydrogen bond. There is no dispersion term, spin–orbit coupling, temperature or zero-point expansion of the lattice.", "lab_check": "For modes of H, r²SCAN passed a check against 43 measured lines, mostly stretches, in Si, Ge, III–V and II–VI compounds and oxides. Taking the anharmonic fundamental where one is given, it was 3.3% off on average and 12% at worst, and its changes between defects in one host were 15% off, with the right sign in all 61 that were over 3%. Ten of those stretches have only a harmonic value, which was 5% too high on average. With the same anharmonic shifts, HSE06 was about 4% off (mostly too high), PBEsol 6% (mostly too low) and RPBE 3%. Over both H and heavier atoms, 45 isotope shifts were 4.6% off. Most of the measured lines were read in abstracts, reviews and tables, and no mode in a gap of the host's bands was among them.", "known_error": "In 95 defects in oxides, nitrides and other crystals with wide gaps, a cell of about twice this size changed local modes by 0.5% on average and 2.6% at most, but for one that relaxed otherwise. A 2×2×2 k-mesh changed those of about 120 defects by 0.2% on average and 3% at most. Harder PAW files at 950 eV changed 115 defects' modes by 0.5% on average and 7% at most. Moving every atom changed three defects' by at most 0.2%. A mode near a band's edge can count as local in one cell and not in another, and one can be missed if it's weakly localised, above all in a gap, or if it lies mostly on a displaced neighbour. Under 1,000 cm⁻¹ HSE06's values, which come from its forces, are now and then rough. ", "definitions": "A local mode here lies outside the perfect crystal's phonon bands (over 1% above their top, or in a gap and 2.5% clear of them), and has at least 30% of its kinetic energy on the light atoms and their neighbours. The defect's other atoms may have modes of their own, which are given apart, and only where they were calculated and lie over 2% above the bands. The point group is that of the atoms within about 3 Å of the defect, to 0.05 Å. Modes that it makes degenerate are given as one, at their mean, since the cell's shape and its k-points can split them, and can lower the point group too. Wavenumbers are harmonic unless they're called anharmonic, and are for each element's commonest isotope. Whether a mode shows in infrared absorption or Raman scattering isn't calculated. A light atom's force constants and own wavenumbers are with every other atom held, along its three principal axes, and aren't lines of a spectrum. Its quartiles are those of the wavenumbers among which its kinetic energy along that axis is shared once all atoms move. Inside the host's bands these are rough, since they rest mostly on the perfect crystal's force constants, and are no sharp lines. A small v is a vacancy.", "structure_in_r²SCAN": {"shape": "One H lies between the sites, with 1 O at 0.97 Å. One Y lies on a 7-fold site of Zr, with 7 O at 2.16 to 2.36 Å and 1 H at 2.73 Å. Those two atoms are 2.73 Å apart.", "point_group": "C1", "atoms_Å": {"H#1": "0.000 0.000 0.000", "O#2": "0.388 -0.761 -0.469", "Zr#3": "2.343 0.153 -0.327", "Y#4": "-0.779 -2.616 0.123", "O#5": "1.017 1.613 0.376"}, "largest_force_left_eV/Å": 0.005}, "electrons_in_r²SCAN": {"net_spin_μB": 0, "least_gap_within_one_spin_at_the_k_point_eV": 4.37, "energies_of_other_net_spins_above_it_unrelaxed_eV": {"2 μB": 4.38}}, "top_of_the_host's_phonon_bands_in_r²SCAN": "806 cm⁻¹, from the force constants of a perfect cell of 144 sites. Those lack the long-range field of the longest longitudinal optical waves, which may lie higher, or in a gap. Without that field a gap among the optical bands can also close, and a mode in it then isn't listed.", "local_modes": [{"r²SCAN_wavenumber_cm⁻¹": 3547, "degeneracy": 1, "lies": "340% above the host's phonon bands", "motion": "It mainly stretches O#2–H#1.", "shares_of_its_kinetic_energy": {"H#1": 0.94, "O#2": 0.06}, "moves_for_a_longest_of_1": {"H#1": "-0.43 0.76 0.49", "O#2": "0.02 -0.05 -0.03"}, "changes_of_bonds_with_those_moves": {"H#1–O#2": 1.06, "H#1–Zr#3": 0.44, "H#1–Y#4": 0.58}, "isotopes_in_r²SCAN": [{"change": "D in place of H at H#1", "wavenumber_cm⁻¹": 2578, "shift_cm⁻¹": -968.5, "ratio_of_H's_to_D's": 1.376}, {"change": "¹⁸O in place of ¹⁶O at O#2", "wavenumber_cm⁻¹": 3536, "shift_cm⁻¹": -11.0}], "anharmonic_in_r²SCAN": {"fundamental_cm⁻¹": 3359, "change_from_the_harmonic_%": -5.3, "first_overtone_cm⁻¹": 6520, "fundamental_with_D_cm⁻¹": 2480, "ratio_of_H's_to_D's": 1.354, "change_in_O#2–H#1_in_Å_and_energy_in_eV": ["-0.255 2.898", "-0.127 0.493", "0.000 0.000", "0.127 0.265", "0.255 0.803", "0.382 1.383", "0.509 1.909"], "notes": ["Of the terms that are left out, the neighbours' giving way to its mean pull would by itself lower it by roughly 2%."]}, "by_method_cm⁻¹": {"r²SCAN": 3547, "HSE06": 3609, "PBEsol": 3315, "RPBE": 3478}, "methods'_range_as_%_of_their_mean": 8.4}, {"r²SCAN_wavenumber_cm⁻¹": 883, "degeneracy": 1, "lies": "9% above the host's phonon bands", "motion": "H#1 moves across its bond to O#2: a bend, or wag.", "shares_of_its_kinetic_energy": {"H#1": 0.85, "O#2": 0.07}, "moves_for_a_longest_of_1": {"H#1": "-0.89 -0.45 -0.04", "O#2": "0.05 0.05 0.01"}, "changes_of_bonds_with_those_moves": {"H#1–Zr#3": 0.92, "H#1–Y#4": -0.68}, "isotopes_in_r²SCAN": [{"change": "D in place of H at H#1", "no_value": "It then mixes with other modes, or no longer counts as local."}, {"change": "¹⁸O in place of ¹⁶O at O#2", "wavenumber_cm⁻¹": 880, "shift_cm⁻¹": -3.2}], "by_method_cm⁻¹": {"r²SCAN": 883, "HSE06": 903, "PBEsol": 859, "RPBE": 846}, "methods'_range_as_%_of_their_mean": 6.6}], "light_atoms_in_r²SCAN": [{"atom": "H#1", "neighbours_Å": {"O#2": 0.975, "Zr#3": 2.37, "Y#4": 2.732}, "nearest_N_O_or_F_that_it_faces": "O#5, at 1.94 Å from it and 2.60 Å from O#2, with an angle of 122° at the H", "principal_axes": [{"axis": "-0.43 0.76 0.49", "force_constant_eV/Å²": 44.0, "own_wavenumber_cm⁻¹": 3447, "quartiles_cm⁻¹": [3550, 3550, 3550]}, {"axis": "0.89 0.46 0.06", "force_constant_eV/Å²": 2.64, "own_wavenumber_cm⁻¹": 844, "quartiles_cm⁻¹": [880, 880, 880]}, {"axis": "0.18 -0.46 0.87", "force_constant_eV/Å²": 1.89, "own_wavenumber_cm⁻¹": 715, "quartiles_cm⁻¹": [690, 760, 770]}], "harmonic_zero_point_energy_saved_by_D_meV": 88}], "bonds_by_method_Å": {"H#1–O#2": {"r²SCAN": 0.975, "HSE06": 0.972, "PBEsol": 0.995, "RPBE": 0.98}, "H#1···O#5": {"r²SCAN": 1.943, "HSE06": 1.935, "PBEsol": 1.873, "RPBE": 1.952}}, "host_crystal": {"primitive_cell_Å": ["5.1534 0.0000 -0.0098", "0.0000 5.2249 0.0000", "-0.8617 0.0000 5.2606"], "supercell_matrices": {"72 sites": [[-1, 1, 1], [-1, -1, 1], [1, 0, 2]]}}, "run_times": ["r²SCAN relaxation, force constants and local modes, in VASP, in the small cell (73 atoms): 1,954 s on 16 vCPUs (AMD EPYC).", "HSE06 relaxation and displacements, in VASP, in the small cell (73 atoms): 1,823 s on 32 vCPUs (AMD EPYC).", "PBEsol relaxation and displacements, in VASP, in the small cell (73 atoms): 748 s on 16 vCPUs (AMD EPYC).", "RPBE relaxation and displacements, in VASP, in the small cell (73 atoms): 370 s on 16 vCPUs (Intel Xeon).", "r²SCAN single point at another spin, in VASP, in the small cell (73 atoms): 227 s on 16 vCPUs (AMD EPYC)."]}